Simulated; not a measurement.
{"material": "R-3m PdCoO₂(01-12) on P6₃mc CdBr₂(0001) [4H polytype]", "family": "metals on semiconductors and insulators", "design": {"substrate": "CdBr2", "film": "PdCoO2", "fit": 1}, "method": "One abrupt interface between two stoichiometric slabs in vacuum, at 0 K, with the film strained to the substrate. Indices are on the axes of each space group's standard setting. Each crystal was relaxed beforehand in r²SCAN+rVV10 in VASP. The learned potential PET-MAD ranked its faces and endings, and with D3 chose the arrangement, and but for magnetic metals and some other magnets set the film's thinning and inner displacements and each slab's far face, which DFT holds as they are. r²SCAN+rVV10 in our DFT code (PAW, 480 eV, dipole correction) relaxed up to 6 Å on each side of the interface, and the same atoms of each slab alone, for up to three pairs of endings. The values are those of the pair with the highest work of separation less the cost of its two cuts, which is the potential's less what the bare slabs gain in DFT. Band edges are those of the unstrained bulk crystals in HSE06, plus any spin–orbit shift from r²SCAN in VASP, lined up by the atoms' potentials in each slab's middle, and followed to the interface along any field there.", "check_against_measurements": {"summary": "The barriers were compared with published measurements on 249 pairs, whatever face was measured and with a pair's two barriers related by its measured gap, and were 0.45 eV off for electrons and 0.53 for holes (root mean square), with the largest misses on wide gaps. Their differences between two substrates under one metal beat predicting none, though for electrons only narrowly without the gaps of over 5 eV, but those between two metals on one substrate didn't: they were 0.44 eV off against 0.38, though 70% of those measured at 0.2 eV or more had the right sign. The works were compared with those of 62 pairs, mostly from liquid drops on ceramics or glass and then raised by 28% (the median by which the solid metals' calculated surface energies exceed their liquids' measured surface tensions), and were 0.76 J/m² too high on average, most of all on nitrides, SiC and diamond, and their differences were worse than predicting none (1.04 against 0.54 J/m²). The dipole is unchecked. Where two metals' barriers were calculated to differ by 0.65 eV or more, the measured difference was typically a third of that, so a ranking of metals is the calculation's, and may not hold in real contacts. The 25 electron barriers that were calculated at 0.6 eV or less, with 1.5 eV or more for holes, were 0.5 eV too low on average. About a fifth of the library was added after this comparison: most of its magnets, ordered alloys and semimetals, every crystal of over 24 atoms, and those with Pr, Nd or a noble gas. Eleven electron barriers with those metals, seven of them Cr's, were then 0.77 eV off, or 0.43 without Cr on BN, which was 2.2 eV too low. Three more were stopped unfinished.", "properties": {"electron barrier": {"bar": "missed, with an error in a change of substrate of 0.63 eV, against a bar of 0.40 and 1.31 for predicting no change", "least_change_taken_as_resolved": "0.65 eV"}, "hole barrier": {"bar": "missed, with an error in a change of substrate of 0.80 eV, against a bar of 0.40 and 1.71 for predicting no change", "least_change_taken_as_resolved": "0.8 eV"}}, "failed": {"a barrier's change between two metals on one substrate": "an error of 0.44 eV, against a bar of 0.40 and 0.38 for predicting no change", "work of separation": "an error in a change of 1.04 J/m², against a bar of 0.45 and 0.54 for predicting no change"}}, "warnings": ["Nothing tests how far the two crystals would react in time, or whether this interface could be grown. Other faces, endings or oxygen contents can give very different values."], "caution": "Some of these results are doubtful; see the notes after them.", "substrate": {"formula": "CdBr2", "space_group": "P6_3mc", "lattice_lengths_A": [3.99, 3.99, 12.612], "face": "(0001)", "cells_in_the_ending": 1, "outer_planes_before_relaxing": "Br, Cd at 1.6 Å", "on_the_relaxed_bare_face": "each element's outermost atom lies at a depth of 0.0 Å for Br and 1.6 Å for Cd", "hse06_gap_eV": 3.89, "r2scan_rvv10_gap_without_spin_orbit_coupling_eV": 3.42, "spin_orbit_coupling_included": true, "bare_ionisation_energy_eV": 7.82, "bare_electron_affinity_eV": 3.94}, "film": {"formula": "PdCoO2", "space_group": "R-3m", "lattice_lengths_A": [2.817, 2.817, 17.74], "face": "(01-12)", "cells_in_the_ending": 1, "outer_planes_before_relaxing": "O, PdCo at 0.5 Å, O at 1.1 Å, O at 2.4 Å", "on_the_relaxed_bare_face": "each element's outermost atom lies at a depth of 0.0 Å for O, 0.5 Å for Co and 0.5 Å for Pd", "note": "The lattice lengths are the unstrained crystal's, and the bare levels the strained film's.", "bare_work_function_eV": 4.98}, "fit": "6 cells of PdCoO₂(01-12) on 8 of CdBr₂(0001), with [20-2-1] along [1-100], in 110.3 Å² and 216 atoms; the film is strained by +4.4% and +1.9% in the plane and −2.4% along its normal", "values": {"electron_barrier_eV": 0.7, "hole_barrier_eV": 3.19, "work_of_separation_J_per_m2": 0.34, "shortest_distance_across_A": 2.91, "interface_dipole_eV": 0.35}, "standard_errors": {}, "definitions": {"electron_barrier_eV": "The substrate's conduction edge less the Fermi level.", "hole_barrier_eV": "The Fermi level less the substrate's valence edge.", "work_of_separation_J_per_m2": "The energy to part the interface into two relaxed slabs, with the film still strained.", "shortest_distance_across_A": "The shortest distance between an atom of the substrate and one of the film.", "interface_dipole_eV": "How far joining raises the film's levels against the substrate's, from where a common vacuum level puts them."}, "search": ["the learned potential PET-MAD, with D3's dispersion, relaxed 32 placings, and has a work of separation of 0.34 J/m² for this one", "CdBr₂ ends, before relaxing and in one cell of its face, in Br, Cd at 1.6 Å", "PdCoO₂ ends, before relaxing and in one cell of its face, in O, PdCo at 0.5 Å, O at 1.1 Å, O at 2.4 Å", "this CdBr₂ is the 4H polytype, with four planes of anions to a repeat"], "other_endings": [], "bonding": "shortest distance across 2.91 Å (O–Br, the film's atom first); contacts within 1.17 times their covalent radii and 0.7 Å of both atoms' shortest: none", "structure": {"cell_A": [[0.0, 6.911, 0.0], [-15.96, 0.0, 0.0], [0.0, 0.0, 48.0]], "symbols": "Br Cd Br Br Cd Br Br Cd Br Br Cd Br Br Cd Br Br Cd Br Br Cd Br Br Cd Br Br Cd Br Br Cd Br Br Cd Br Br Cd Br Br Cd Br Br Cd Br Br Cd Br Br Cd Br Br Cd Br Br Cd Br Br Cd Br Br Cd Br Br Cd Br Br Cd Br Br Cd Br Br Cd Br Br Cd Br Br Cd Br Br Cd Br Br Cd Br Br Cd Br Br Cd Br Br Cd Br Br Cd Br O Co Pd O O Co Pd O O Co Pd O O Co Pd O O Co Pd O O Co Pd O O Co Pd O O Co Pd O O Co Pd O O Co Pd O O Co Pd O O Co Pd O O Co Pd O O Co Pd O O Co Pd O O Co Pd O O Co Pd O O Co Pd O O Co Pd O O Co Pd O O Co Pd O O Co Pd O O Co Pd O O Co Pd O O Co Pd O O Co Pd O O Co Pd O O Co Pd O O Co Pd O O Co Pd O", "substrate_atoms": 96, "positions_from_the_learned_potential_A": [[-11.97, 2.3, 6.75], [-9.97, 1.15, 8.31], [-11.97, 6.91, 9.88], [-9.97, 1.15, 13.02], [-11.97, 2.3, 14.59], [-11.97, 0.0, 16.16], [-11.97, 2.3, 19.32], [-9.97, 1.15, 20.89], [-11.97, 0.0, 22.47], [-10.06, 1.12, 25.57], [-12.0, 2.27, 27.1], [-12.03, 6.87, 28.77], [-13.96, 5.75, 6.75], [-11.97, 4.6, 8.31], [-13.96, 3.45, 9.88], [-11.97, 4.61, 13.02], [-13.96, 5.76, 14.59], [-13.96, 3.46, 16.16], [-13.96, 5.76, 19.32], [-11.97, 4.61, 20.89], [-13.96, 3.46, 22.47], [-11.99, 4.6, 25.61], [-14.01, 5.74, 27.15], [-14.01, 3.39, 28.6], [-7.98, 2.3, 6.75], [-5.98, 1.15, 8.31], [-7.98, 6.91, 9.88], [-5.98, 1.15, 13.02], [-7.98, 2.3, 14.59], [-7.98, 0.0, 16.16], [-7.98, 2.3, 19.32], [-5.98, 1.15, 20.89], [-7.98, 0.0, 22.47], [-5.94, 1.18, 25.57], [-8.01, 2.31, 27.01], [-8.0, 0.06, 28.53], [-9.97, 5.75, 6.75], [-7.98, 4.6, 8.31], [-9.97, 3.45, 9.88], [-7.98, 4.61, 13.02], [-9.97, 5.76, 14.59], [-9.97, 3.46, 16.16], [-9.97, 5.76, 19.32], [-7.98, 4.61, 20.89], [-9.97, 3.46, 22.47], [-8.01, 4.61, 25.57], [-10.03, 5.73, 27.16], [-9.98, 3.39, 28.7], [-3.99, 2.3, 6.75], [-1.99, 1.15, 8.31], [-3.99, 6.91, 9.88], [-2.0, 1.15, 13.02], [-3.99, 2.3, 14.59], [-3.99, 0.0, 16.16], [-3.99, 2.3, 19.32], [-2.0, 1.15, 20.89], [-3.99, 0.0, 22.47], [-2.01, 1.19, 25.64], [-4.03, 2.32, 27.23], [-3.97, 6.87, 28.67], [-5.98, 5.75, 6.75], [-3.99, 4.6, 8.31], [-5.98, 3.45, 9.88], [-3.99, 4.61, 13.02], [-5.98, 5.76, 14.59], [-5.98, 3.46, 16.16], [-5.98, 5.76, 19.32], [-3.99, 4.61, 20.89], [-5.98, 3.46, 22.47], [-3.99, 4.57, 25.6], [-5.98, 5.76, 27.07], [-6.03, 3.5, 28.75], [-15.96, 2.3, 6.75], [-13.96, 1.15, 8.31], [-15.96, 6.91, 9.88], [-13.96, 1.15, 13.02], [-0.0, 2.3, 14.59], [0.0, 0.0, 16.16], [-0.0, 2.3, 19.32], [-13.96, 1.15, 20.89], [0.0, 0.0, 22.47], [-14.01, 1.09, 25.6], [-0.04, 2.28, 27.16], [-0.02, 0.0, 28.84], [-1.99, 5.75, 6.75], [-15.96, 4.6, 8.31], [-2.0, 3.45, 9.88], [-15.96, 4.61, 13.02], [-2.0, 5.76, 14.59], [-2.0, 3.46, 16.16], [-2.0, 5.76, 19.32], [-15.96, 4.61, 20.89], [-2.0, 3.46, 22.47], [-0.05, 4.62, 25.61], [-2.0, 5.78, 27.14], [-2.02, 3.52, 28.76], [-2.15, 1.01, 41.25], [-0.38, 0.6, 40.79], [-2.97, 2.76, 40.76], [-1.2, 5.77, 40.44], [-0.5, 0.87, 38.99], [-1.35, 6.13, 38.56], [-1.35, 2.68, 38.52], [-15.51, 5.63, 38.09], [-1.52, 6.52, 36.73], [-15.68, 6.03, 36.26], [-2.38, 1.42, 36.26], [-0.58, 4.38, 35.79], [-15.85, 6.41, 34.42], [-0.75, 4.76, 33.94], [-0.74, 1.3, 33.98], [-1.6, 3.11, 33.5], [-0.89, 5.1, 32.06], [-1.72, 3.37, 31.69], [-1.78, 0.05, 31.74], [-2.63, 1.78, 31.29], [-4.81, 6.77, 41.25], [-3.04, 6.36, 40.79], [-5.63, 1.6, 40.76], [-3.86, 4.62, 40.44], [-3.16, 6.63, 38.99], [-4.01, 4.97, 38.56], [-4.01, 1.52, 38.52], [-2.21, 4.48, 38.09], [-4.18, 5.37, 36.73], [-2.38, 4.87, 36.26], [-5.04, 0.27, 36.26], [-3.23, 3.23, 35.79], [-2.55, 5.26, 34.42], [-3.4, 3.61, 33.94], [-3.4, 0.15, 33.99], [-4.25, 1.95, 33.54], [-3.56, 3.95, 32.07], [-4.38, 2.22, 31.74], [-4.45, 5.81, 31.75], [-5.29, 0.65, 31.31], [-7.47, 5.62, 41.25], [-5.7, 5.2, 40.79], [-8.29, 0.45, 40.76], [-6.52, 3.47, 40.44], [-5.82, 5.48, 38.99], [-6.67, 3.82, 38.56], [-6.67, 0.37, 38.52], [-4.87, 3.32, 38.09], [-6.84, 4.22, 36.73], [-5.04, 3.72, 36.26], [-7.7, 6.03, 36.26], [-5.9, 2.07, 35.8], [-5.2, 4.11, 34.42], [-6.06, 2.46, 33.96], [-6.06, 5.91, 34.0], [-6.92, 0.8, 33.55], [-6.21, 2.8, 32.09], [-7.04, 1.07, 31.76], [-7.09, 4.65, 31.78], [-7.92, 6.39, 31.37], [-10.13, 4.46, 41.25], [-8.36, 4.05, 40.79], [-10.95, 6.21, 40.76], [-9.18, 2.32, 40.44], [-8.48, 4.32, 38.99], [-9.33, 2.67, 38.56], [-9.33, 6.13, 38.52], [-7.53, 2.17, 38.09], [-9.5, 3.07, 36.73], [-7.7, 2.57, 36.26], [-10.36, 4.88, 36.26], [-8.56, 0.92, 35.8], [-7.87, 2.96, 34.42], [-8.73, 1.31, 33.96], [-8.72, 4.75, 34.0], [-9.58, 6.56, 33.55], [-8.87, 1.65, 32.08], [-9.69, 6.83, 31.76], [-9.76, 3.52, 31.74], [-10.58, 5.28, 31.3], [-12.79, 3.31, 41.25], [-11.02, 2.9, 40.79], [-13.61, 5.06, 40.76], [-11.84, 1.17, 40.44], [-11.14, 3.17, 38.99], [-11.99, 1.52, 38.56], [-11.99, 4.98, 38.52], [-10.19, 1.02, 38.09], [-12.16, 1.91, 36.73], [-10.36, 1.42, 36.26], [-13.02, 3.72, 36.26], [-11.22, 6.68, 35.8], [-10.53, 1.81, 34.42], [-11.39, 0.16, 33.96], [-11.38, 3.61, 33.99], [-12.24, 5.42, 33.53], [-11.53, 0.52, 32.09], [-12.35, 5.7, 31.73], [-12.41, 2.38, 31.77], [-13.23, 4.13, 31.32], [-15.45, 2.16, 41.25], [-13.68, 1.75, 40.79], [-0.31, 3.91, 40.76], [-14.5, 0.01, 40.44], [-13.8, 2.02, 38.99], [-14.65, 0.37, 38.56], [-14.65, 3.83, 38.52], [-12.85, 6.78, 38.09], [-14.82, 0.76, 36.73], [-13.02, 0.27, 36.26], [-15.68, 2.57, 36.26], [-13.88, 5.53, 35.79], [-13.19, 0.66, 34.42], [-14.04, 5.92, 33.95], [-14.05, 2.45, 33.99], [-14.9, 4.26, 33.53], [-14.19, 6.27, 32.07], [-15.01, 4.53, 31.74], [-15.07, 1.22, 31.73], [-15.89, 2.96, 31.27]], "relaxed_positions_A": [[-11.97, 2.3, 6.75], [-9.97, 1.15, 8.31], [-11.97, 6.91, 9.88], [-9.97, 1.15, 13.02], [-11.97, 2.3, 14.59], [-11.97, 0.0, 16.16], [-11.97, 2.3, 19.32], [-9.97, 1.15, 20.89], [-11.97, 0.0, 22.47], [-10.05, 1.11, 25.53], [-11.99, 2.27, 27.09], [-12.03, 6.88, 28.75], [-13.96, 5.75, 6.75], [-11.97, 4.6, 8.31], [-13.96, 3.45, 9.88], [-11.97, 4.61, 13.02], [-13.96, 5.76, 14.59], [-13.96, 3.46, 16.16], [-13.96, 5.76, 19.32], [-11.97, 4.61, 20.89], [-13.96, 3.46, 22.47], [-11.98, 4.61, 25.57], [-14.01, 5.74, 27.13], [-14.0, 3.39, 28.59], [-7.98, 2.3, 6.75], [-5.98, 1.15, 8.31], [-7.98, 6.91, 9.88], [-5.98, 1.15, 13.02], [-7.98, 2.3, 14.59], [-7.98, 0.0, 16.16], [-7.98, 2.3, 19.32], [-5.98, 1.15, 20.89], [-7.98, 0.0, 22.47], [-5.94, 1.18, 25.53], [-8.0, 2.32, 27.01], [-7.99, 0.06, 28.52], [-9.97, 5.75, 6.75], [-7.98, 4.6, 8.31], [-9.97, 3.45, 9.88], [-7.98, 4.61, 13.02], [-9.97, 5.76, 14.59], [-9.97, 3.46, 16.16], [-9.97, 5.76, 19.32], [-7.98, 4.61, 20.89], [-9.97, 3.46, 22.47], [-7.99, 4.62, 25.54], [-10.03, 5.73, 27.15], [-9.98, 3.4, 28.67], [-3.99, 2.3, 6.75], [-1.99, 1.15, 8.31], [-3.99, 6.91, 9.88], [-2.0, 1.15, 13.02], [-3.99, 2.3, 14.59], [-3.99, 0.0, 16.16], [-3.99, 2.3, 19.32], [-2.0, 1.15, 20.89], [-3.99, 0.0, 22.47], [-1.99, 1.2, 25.62], [-4.02, 2.32, 27.21], [-3.97, 6.88, 28.65], [-5.98, 5.75, 6.75], [-3.99, 4.6, 8.31], [-5.98, 3.45, 9.88], [-3.99, 4.61, 13.02], [-5.98, 5.76, 14.59], [-5.98, 3.46, 16.16], [-5.98, 5.76, 19.32], [-3.99, 4.61, 20.89], [-5.98, 3.46, 22.47], [-3.99, 4.57, 25.58], [-5.97, 5.76, 27.08], [-6.02, 3.48, 28.74], [-15.96, 2.3, 6.75], [-13.96, 1.15, 8.31], [-15.96, 6.91, 9.88], [-13.96, 1.15, 13.02], [0.0, 2.3, 14.59], [0.0, 0.0, 16.16], [0.0, 2.3, 19.32], [-13.96, 1.15, 20.89], [0.0, 0.0, 22.47], [-14.01, 1.1, 25.56], [-0.03, 2.28, 27.17], [-0.0, -0.02, 28.79], [-1.99, 5.75, 6.75], [-15.96, 4.6, 8.31], [-2.0, 3.45, 9.88], [-15.96, 4.61, 13.02], [-2.0, 5.76, 14.59], [-2.0, 3.46, 16.16], [-2.0, 5.76, 19.32], [-15.96, 4.61, 20.89], [-2.0, 3.46, 22.47], [-0.05, 4.61, 25.57], [-1.99, 5.77, 27.13], [-2.01, 3.53, 28.78], [-2.14, 0.99, 41.27], [-0.38, 0.58, 40.81], [-2.96, 2.74, 40.78], [-1.19, 5.76, 40.46], [-0.49, 0.85, 39.01], [-1.35, 6.11, 38.58], [-1.34, 2.66, 38.54], [-15.5, 5.61, 38.11], [-1.52, 6.51, 36.75], [-15.67, 6.01, 36.28], [-2.37, 1.41, 36.28], [-0.57, 4.36, 35.81], [-15.85, 6.41, 34.44], [-0.74, 4.75, 33.97], [-0.74, 1.3, 34.0], [-1.59, 3.1, 33.52], [-0.9, 5.11, 32.11], [-1.72, 3.39, 31.71], [-1.8, 0.06, 31.78], [-2.63, 1.79, 31.3], [-4.8, 6.75, 41.27], [-3.04, 6.34, 40.81], [-5.62, 1.59, 40.78], [-3.85, 4.61, 40.46], [-3.15, 6.61, 39.01], [-4.01, 4.96, 38.58], [-4.0, 1.51, 38.54], [-2.2, 4.46, 38.11], [-4.18, 5.36, 36.75], [-2.37, 4.86, 36.28], [-5.03, 0.26, 36.28], [-3.23, 3.21, 35.81], [-2.54, 5.25, 34.44], [-3.4, 3.6, 33.97], [-3.4, 0.14, 34.01], [-4.25, 1.94, 33.56], [-3.56, 3.96, 32.11], [-4.39, 2.23, 31.76], [-4.46, 5.82, 31.78], [-5.29, 0.66, 31.32], [-7.46, 5.6, 41.27], [-5.7, 5.19, 40.81], [-8.28, 0.44, 40.78], [-6.51, 3.46, 40.46], [-5.81, 5.46, 39.01], [-6.67, 3.81, 38.58], [-6.66, 0.36, 38.54], [-4.86, 3.31, 38.11], [-6.84, 4.2, 36.75], [-5.03, 3.71, 36.28], [-7.69, 6.01, 36.28], [-5.89, 2.06, 35.82], [-5.2, 4.1, 34.44], [-6.06, 2.45, 33.99], [-6.06, 5.9, 34.03], [-6.92, 0.8, 33.58], [-6.22, 2.81, 32.13], [-7.04, 1.08, 31.78], [-7.1, 4.66, 31.81], [-7.93, 6.4, 31.38], [-10.12, 4.45, 41.27], [-8.36, 4.04, 40.81], [-10.94, 6.2, 40.78], [-9.17, 2.3, 40.46], [-8.47, 4.31, 39.01], [-9.33, 2.66, 38.58], [-9.32, 6.12, 38.54], [-7.52, 2.16, 38.11], [-9.5, 3.05, 36.75], [-7.69, 2.56, 36.28], [-10.35, 4.86, 36.28], [-8.55, 0.91, 35.82], [-7.86, 2.95, 34.45], [-8.72, 1.3, 33.99], [-8.72, 4.75, 34.03], [-9.58, 6.56, 33.58], [-8.88, 1.67, 32.13], [-9.7, 6.85, 31.78], [-9.77, 3.53, 31.78], [-10.58, 5.29, 31.32], [-12.78, 3.3, 41.27], [-11.02, 2.89, 40.81], [-13.6, 5.04, 40.78], [-11.83, 1.15, 40.46], [-11.13, 3.16, 39.01], [-11.99, 1.5, 38.58], [-11.98, 4.96, 38.54], [-10.18, 1.01, 38.11], [-12.16, 1.9, 36.75], [-10.35, 1.4, 36.28], [-13.01, 3.71, 36.28], [-11.21, 6.66, 35.82], [-10.53, 1.81, 34.45], [-11.38, 0.16, 33.98], [-11.38, 3.61, 34.02], [-12.23, 5.41, 33.55], [-11.53, 0.53, 32.13], [-12.35, 5.72, 31.75], [-12.42, 2.38, 31.79], [-13.23, 4.14, 31.33], [-15.44, 2.15, 41.27], [-13.68, 1.73, 40.81], [-0.3, 3.89, 40.78], [-14.49, -0.0, 40.46], [-13.79, 2.01, 39.01], [-14.65, 0.35, 38.58], [-14.64, 3.81, 38.54], [-12.84, 6.77, 38.11], [-14.82, 0.75, 36.75], [-13.01, 0.25, 36.28], [-15.67, 2.56, 36.28], [-13.87, 5.51, 35.82], [-13.19, 0.65, 34.44], [-14.04, 5.91, 33.98], [-14.05, 2.45, 34.01], [-14.9, 4.26, 33.55], [-14.19, 6.28, 32.12], [-15.01, 4.55, 31.75], [-15.08, 1.23, 31.77], [-15.89, 2.98, 31.28]], "largest_force_eV_per_A": 0.011}, "notes_on_the_results": {"known_limit": "Against measurements of liquid metals on crystals with a gap, this method's works of separation did worse than predicting no change. They are those of ideal, clean faces, and can be many times the measured ones, above all on diamond, SiC and nitrides. "}, "run_times": ["structure search with the learned potential PET-MAD and D3 (216 atoms): 292 s on 16 vCPUs (AMD EPYC).", "r²SCAN+rVV10 potentials and edges of a bulk crystal in our DFT code (6 atoms): 5 s on 16 vCPUs (AMD EPYC).", "HSE06 band edges of a bulk crystal in our DFT code (6 atoms): 9 s on 16 vCPUs (AMD EPYC).", "r²SCAN+rVV10 relaxation of a slab in our DFT code, 3 runs (96 to 216 atoms): 27 to 748 s each on 16 vCPUs (AMD EPYC, Intel Xeon).", "r²SCAN+rVV10 single point of a slab in our DFT code (216 atoms): 476 s on 60 vCPUs (Intel Xeon).", "r²SCAN+rVV10 single point of a slab in our DFT code, 2 runs (96 to 120 atoms): 87 to 221 s each on 16 vCPUs (Intel Xeon)."]}